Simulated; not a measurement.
{"reaction": "Mo((CH3)3CN)2Cl2 + HCl → Mo((CH3)3CNH)((CH3)3CN)Cl3", "what": "Addition in the gas: the H–Cl bond of HCl adds across Mo=(CH3)3CN, with Cl going to Mo.", "abbreviations": {"(CH3)3CN": "tert-butylimido, bound by N"}, "about": "One reaction of two uncharged molecules in the gas. The first is a precursor for atomic layer or chemical vapour deposition, a fragment of one or the product of its earlier exchanges, and the other a co-reactant, etchant, by-product or radical that it may meet. Such reactions run where doses overlap, and are only analogues of those on a surface. The reaction was listed by rule, so the same pair may react faster in another way, and its molecules may never have been made. Each is taken as a monomer, though some, such as BH3 and many of Al's, dimerise. Formulas show which atoms are joined, and no multiple bonds.", "method": {"program": "PySCF 2.15.1, in Gaussian basis sets with density fitting. Elements beyond Kr have scalar-relativistic core potentials, and lighter ones no relativity.", "search": "The learned potential OrbMol-v2 searched each molecule's shapes, conformers and spins. It sought the path from random guesses with the bonds half made, and by drawing the free molecules together, and followed each saddle down on both sides. Isomers of one complex are taken to interconvert freely.", "structures": "The lowest few forms of each molecule and the lowest path's saddles were relaxed in ωB97X-D3(BJ), in def2-TZVP with def2-SVP on C and H. So were that path's intermediates, and the reactants' complex and the deepest one where the potential binds them by over 34 kJ/mol, in one whole spin. That functional also gave the harmonic vibrations (by finite differences), the dipoles, the Mayer bond orders and the Hirshfeld charges, whose free atoms are spherical, spin-restricted Hartree–Fock ones.", "energies": "Single points on those structures in def2-TZVPD, with no counterpoise correction. ωB97M-V is the main method, and each molecule has the spin that is lowest in it. Open shells are unrestricted, and so is a singlet saddle, pair's complex or molecule with a partly filled d shell, where ωB97X-D3(BJ) finds that lower. Those states were tested for stability only in that functional, from which the others start. The d⁰ molecules of Cr, Ru and Os were tested too, unless a doubt says otherwise, but are taken as open shells only where all four functionals prefer that by 8 kJ/mol or more, since exact exchange favours it. Other singlet molecules are restricted and untested. r²SCAN has no exact exchange, and usually puts barriers too low. Spin–orbit coupling is left out, but for the levels of free O, OH and halogen atoms, which are from separate first-order PBE0 runs in our DFT code.", "thermal_terms": "Ideal gases at 1 bar, of rigid rotors with unscaled harmonic vibrations, each in one conformer. The entropy of modes under about 100 cm⁻¹ is damped by Grimme's formula. All the methods share these terms.", "rates": "Transition-state theory from the free reactants over each saddle, with Eckart's tunnelling. That is in series with their meeting, as hard spheres 5 Å across, and with the products' parting, by detailed balance with such a meeting (or for a single product, with its falling apart at kT/h). They're forward rates, in the limit of high pressure, with any complex in a steady state. An error of 10 kJ/mol changes one eightfold at 300 °C. The shared entropies' error can be tenfold too, and isn't in the spread."}, "known_errors": ["Against measurements on small molecules, ωB97M-V missed three of our five marks. Its reaction enthalpies are off by 7 kJ/mol on average (8%) in 27 cases with no transition metal, which passed, and by 20 (24%) in 14 with one, which missed. Its 16 rates of abstraction are off threefold on average, which passed. Its 12 other rates are off twentyfold, and their changes between like cases by 106%, which missed. The worst are its only two of transition metals: Ti(NMe2)4 with NH3 is ten million times too slow, for no known reason, and Fe(CO)4 with H2, which changes spin, 20,000 times too fast. Its 20 activation energies are off by 7 kJ/mol (42%), which missed. In that order CCSD(T), which lacks that Ti case, is off by 6%, 16%, elevenfold, eightfold and 21%. Four more cases have no calculated rate. Nearly all the rates are of silanes and germanes, and none is of Mo, W, Ru, Rh or Ir, nor of an exchange between centres, a silylation, an addition to an oxo or a transfer of O.", "In 47 random cases with a rate, most of them small, a separate search from other random starts gave one over ten times higher in 1 (2%), by 300,000 times, and over ten times lower in 2.", "DFT refines only the potential's lowest saddle for a stage, unless that fails. "], "molecules": {"Mo((CH3)3CN)2Cl2": {"spin": "singlet", "charges_e": ["Mo +0.70"], "dipole_D": 4.98, "symmetry_number": 2}, "HCl": {"spin": "singlet", "reacting_bonds": ["H–Cl 1.28 Å, order 0.99"], "dipole_D": 1.26, "symmetry_number": 1}, "Mo((CH3)3CNH)((CH3)3CN)Cl3": {"spin": "singlet", "reacting_bonds": ["Mo–Cl 2.37 Å, order 1.02", "H–N 1.01 Å, order 0.95"], "charges_e": ["Mo +0.72"], "dipole_D": 5.99, "symmetry_number": 1}}, "the_parted_bond_in_the_product": "H–Cl 3.63 Å, order 0.00", "reaction_enthalpy_at_298_K_kJ_mol": {"ωB97M-V": -67.4, "PW6B95-D3(BJ)": -69.9, "PBE0-D3(BJ)": -70.8, "r²SCAN-D4": -72.9, "range": "5.5 kJ/mol, 8% of their mean size", "signs": "agree"}, "of_which_zero_point_kJ_mol": 17.4, "reaction_entropy_at_298_K_J_mol_K": -153.7, "ωB97M-V_reaction_free_energy_at_1_bar_kJ_mol": {"100 °C": -10.0, "200 °C": 5.3, "300 °C": 20.5, "400 °C": 35.6}, "paths": [{"whole_spin": "singlet", "tries": 224, "path": "The lowest found. A lower one may exist.", "stages": [{"saddle_between": "the reactants' complex and the product, by descents on the potential, whose saddle is like this one", "imaginary_mode_cm-1": "1142i", "enthalpy_over_the_free_reactants_at_298_K_kJ_mol": {"ωB97M-V": 11.2, "PW6B95-D3(BJ)": 8.7, "PBE0-D3(BJ)": -0.8, "r²SCAN-D4": -6.2, "range": "17.4 kJ/mol, of values near zero", "signs": "differ"}, "of_which_zero_point_kJ_mol": 0.1, "entropy_at_298_K_J_mol_K": -151.3, "parting": ["H–Cl 1.49 Å, order 0.60"], "forming": ["Mo–Cl 2.91 Å, order 0.40", "H–N 1.38 Å, order 0.26"], "charge_on_the_first_reactants_atoms_e": 0.17, "structure_Å": "Mo 0.00 0.00 0.00; C -1.82 3.74 -0.46; H -1.77 4.81 -0.23; H -2.79 3.35 -0.12; H -1.77 3.61 -1.56; C -0.67 2.99 0.22; C -0.77 3.12 1.74; H -1.73 2.72 2.10; H 0.04 2.55 2.23; H -0.69 4.17 2.04; C 0.68 3.50 -0.29; H 0.76 3.37 -1.38; H 0.80 4.57 -0.06; H 1.51 2.95 0.18; N -0.80 1.57 -0.13; C 2.70 1.36 2.59; H 3.67 1.36 3.11; H 1.91 1.11 3.32; H 2.51 2.37 2.20; C 2.73 0.32 1.46; C 3.77 0.69 0.39; H 3.58 1.70 -0.01; H 3.73 -0.03 -0.45; H 4.78 0.67 0.83; C 2.98 -1.09 2.01; H 3.95 -1.12 2.53; H 2.99 -1.82 1.19; H 2.18 -1.37 2.72; N 1.44 0.29 0.81; Cl 0.83 -0.69 -2.01; Cl -1.03 -1.35 1.53; Cl -2.56 -0.20 -1.38; H -1.86 0.98 -0.79"}]}], "rates": {"°C": [100, 200, 300, 400], "log10_rate_constant_cm3_per_molecule_and_s": {"ωB97M-V": [-15.6, -15.2, -14.9, -14.7], "PW6B95-D3(BJ)": [-15.2, -14.9, -14.7, -14.5], "PBE0-D3(BJ)": [-14.1, -14.0, -13.9, -13.8], "r²SCAN-D4": [-13.5, -13.5, -13.5, -13.4], "range": [2.1, 1.7, 1.4, 1.3]}, "ωB97M-V_log10_chance_per_collision": [-6.2, -5.8, -5.6, -5.4], "ωB97M-V_limited_at_300_°C_by": "a saddle", "ωB97M-V_tunnelling_factor_at_the_highest_saddle": [2.2, 1.6, 1.4, 1.3]}, "doubts": ["A single product has to lose its energy in collisions, so at a reactor's low pressure the rate can be far lower, or the product may fall apart in another way."], "run_times": ["search over shapes, conformers and spins, with the learned potential OrbMol-v2, 2 runs (31 to 33 atoms): 95 to 243 s each on 16 vCPUs (AMD EPYC, Intel Xeon).", "ωB97X-D3(BJ) relaxations and vibrations, and single points in four functionals, in PySCF, 2 runs (31 to 33 atoms): 3,933 to 9,791 s each on 16 vCPUs (AMD EPYC).", "search over shapes, conformers and spins, with the learned potential OrbMol-v2 (2 atoms): 10 s on 4 vCPUs (AMD EPYC).", "ωB97X-D3(BJ) relaxations and vibrations, and single points in four functionals, in PySCF (2 atoms): 8 s on 4 vCPUs (AMD EPYC).", "search for a reaction's path, with the learned potential OrbMol-v2, 2 runs (33 atoms): 1,484 to 1,493 s each on 16 vCPUs (AMD EPYC).", "ωB97X-D3(BJ) saddle search and vibrations, and single points in four functionals, in PySCF (33 atoms): 11,598 s on 16 vCPUs (AMD EPYC)."]}